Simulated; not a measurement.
{"series": "Local modes of N_O–N_O in wurtzite ZnO, by charge", "what_changes": "the charge", "about": "These values are gathered from the members' own records, and the series may have further members that aren't given here. A pair of members is compared in the methods that have both. The methods disagree on it if two put it in opposite orders, each by more than any stated margin, and it's otherwise too close to tell if one is within that margin. Signs are counted likewise. A percentage is null where the mean size is within the margin. Agreement between methods doesn't show that they're right.", "quantities": [{"quantity": "the harmonic wavenumber of the highest local vibrational mode of the defect's light atoms and their neighbours, in cm⁻¹", "methods_and_checks": ["Plane-wave PAW DFT in VASP, by finite displacements, in cells of 64 to 224 sites. Each method relaxes the defect itself, on one fixed lattice. A mode counts as local only outside the host's phonon bands, so a defect with none may still vibrate faster than one whose mode lies in a gap between them. Another method's value is for the mode that is highest in r²SCAN, though it may not be that method's own highest. It's r²SCAN's value times their ratio, which may be from a smaller cell or fewer k-points. A small v is a vacancy. For modes of heavier atoms, r²SCAN passed a check against 45 measured lines in semiconductors, with none in an oxide. It found no mode for one. Its harmonic values of the rest were 2.0% off on average and 9% at worst, and its changes between defects in one host were 8% off, with the right sign in 269 of the 270 that were over 3%. HSE06 was about 2% off, and PBEsol and RPBE 3 to 4% too low."], "members": [{"member": "-1", "note": "In r²SCAN it lies 5% above the host's phonon bands, but so near them that the longest longitudinal optical waves, which the cell lacks, may reach it. The light atom with the largest share is N (53%), which is nearest to Zn at 1.92 Å and Zn at 1.92 Å.", "r²SCAN": 613.0, "HSE06": 622.0, "PBEsol": 600.0, "RPBE": 613.0}, {"member": "+2", "note": "In r²SCAN it lies 285% above the host's phonon bands. The light atom with the largest share is N (50%), which is nearest to N at 1.11 Å and Zn at 2.27 Å. Its form may be metastable in r²SCAN. Its structure changed much as it was relaxed.", "r²SCAN": 2245.0, "HSE06": 2422.0, "PBEsol": 2155.0, "RPBE": 2167.0}], "agreement": {"margin": 10.0, "all methods": {"on_each_member's_sign": {"agree": 2, "disagree": 0}, "on_each_pair's_order": {"agree": 1, "disagree": 0}}, "HSE06 against r²SCAN": {"on_each_member's_sign": {"agree": 2, "disagree": 0}, "on_each_pair's_order": {"agree": 1, "disagree": 0}, "mean_difference": 93.0, "mean_absolute_difference_as_percent_of_the_mean_size": 6.5, "mean_absolute_difference_in_changes_between_members_as_percent_of_their_mean_size": 10.3}, "PBEsol against r²SCAN": {"on_each_member's_sign": {"agree": 2, "disagree": 0}, "on_each_pair's_order": {"agree": 1, "disagree": 0}, "mean_difference": -51.5, "mean_absolute_difference_as_percent_of_the_mean_size": 3.6, "mean_absolute_difference_in_changes_between_members_as_percent_of_their_mean_size": 4.7}, "RPBE against r²SCAN": {"on_each_member's_sign": {"agree": 2, "disagree": 0}, "on_each_pair's_order": {"agree": 1, "disagree": 0}, "mean_difference": -39.0, "mean_absolute_difference_as_percent_of_the_mean_size": 2.7, "mean_absolute_difference_in_changes_between_members_as_percent_of_their_mean_size": 4.8}}}]}